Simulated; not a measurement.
{"formula": "RbSi2BO6", "space_group": "P2_12_12_1", "property": "effective masses", "method": {"name": "r²SCAN without spin–orbit coupling or phonons, as the bare bands' conductivity masses, averaged over each edge's carriers at 300 K", "program": "The DFT code and BoltzTraP2 26.3.1", "known_error": "We have no test on bands as narrow as its holes', whose masses depend strongly on the functional, and whose real carriers often hop as small polarons, while in our tests the electrons' masses of 12 semiconductors were 8% off HSE06's."}, "notes": ["A carrier's mass is the harmonic mean over directions.", "The distance to the next band is the least at one k-point, among the states within 0.1 eV of the edge.", "A density-of-states mass gives the effective density of states at 300 K, and can lie under the conductivity mass where a band isn't parabolic.", "Values are capped at 50 mₑ. A heavier mass is only rough, and the interpolation's noise can make it far too light.", "The remaining notes are on the crystal's structure and ground state.", "The gap in r²SCAN is typically 20 to 30% too narrow, by our tests."], "values": {"electron_mass_mₑ": 0.52, "electron_masses_by_direction_mₑ": {"along a": 0.5, "along b": 0.52, "along c": 0.52}, "electron_density_of_states_mass_mₑ": 0.51, "effective_density_of_conduction_states_at_300_K_per_cm3": 9.1e+18, "conduction_bottom_at": "Γ", "distance_to_the_next_conduction_band_eV": 1.19, "hole_mass_mₑ": 28, "hole_masses_by_direction_mₑ": {"along c": 22, "along b": 23, "along a": "over 50"}, "hole_density_of_states_mass_mₑ": 16, "effective_density_of_valence_states_at_300_K_per_cm3": 1.5e+21, "valence_top_at": "Γ", "distance_to_the_next_valence_band_eV": 0.0}, "structure": {"cell": {"a": 4.783, "b": 10.162, "c": 10.525}, "sites": [["Rb", "4a", 0.2051, 0.034, 0.3152], ["Si", "4a", 0.2216, 0.3905, 0.4338], ["Si", "4a", 0.2344, 0.3038, 0.9258], ["B", "4a", 0.2187, 0.2296, 0.6572], ["O", "4a", 0.014, 0.3114, 0.3402], ["O", "4a", 0.0254, 0.7979, 0.4746], ["O", "4a", 0.0448, 0.1213, 0.6095], ["O", "4a", 0.1289, 0.2611, 0.7881], ["O", "4a", 0.1392, 0.5478, 0.4283], ["O", "4a", 0.1828, 0.3494, 0.5811]], "relaxed_in": "r²SCAN", "starting_structure": "a guess, made by putting other elements into another crystal's structure, and relaxing or resizing it with learned potentials"}, "ground_state": {"method": "r²SCAN", "program": "dft", "energy_above_hull_meV_per_atom": 0, "magnetic_order": "none"}, "notes_on_the_results": {"notes": ["Holes, whose edge lies at Γ: 21.7 mₑ along c, 23.4 along b and 54 along a, with a harmonic mean of 28.0. Their density-of-states mass, with all bands and valleys, is 15.6 mₑ. At the edge's own wavevector, the next band lies 0.09 eV lower. Among the states within 0.1 eV of the edge, that vertical distance falls to zero."]}, "run_times": {"this_property": ["r²SCAN single point with band energies, 5 runs (40 atoms, 24 k-points): from 15 s (bands at 28 k-points) to 2.4 min (bands at 320 k-points) on 16 vCPUs, summing to 7.5 min.", "BoltzTraP2, band interpolation and Boltzmann transport (40 atoms, 7 bands, 264 irreducible k-points): 3 s on 4 vCPUs (AMD EPYC).", "Together these used 2.0 vCPU-hours."]}}